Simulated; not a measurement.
{"formula": "Y2O2(SeO4)", "space_group": "I4_1/acd", "property": "Raman spectrum", "method": {"name": "harmonic modes at Γ, from force constants, Born charges and Raman tensors by perturbation theory in r²SCAN, with Placzek's formula for a powder's areas at 532 nm and 300 K, off resonance", "program": "The DFT code, with our own scripts for the modes, their symmetries and their areas", "known_error": "In our tests on 40 insulators, half of 110 measured Raman lines were met within 1.4%, and nine in ten within 7%; the line of largest area was the one that is measured strongest in 8 of 10 crystals (whose spectra we took from memory), and no efficiency was set against a measured one."}, "notes": ["Strongest means of largest area. Widths aren't calculated, and a narrow line may stand taller.", "Only a few kinds of bond are examined in naming a mode's motion, so it may also stretch others.", "The remaining notes are on the crystal's structure and ground state.", "The gap in r²SCAN is typically 20 to 30% too narrow, by our tests."], "structure": {"origin_choice": 2, "cell": {"a": 5.54, "c": 29.59}, "sites": [["Y", "16d", 0, 0.25, 0.0375], ["Se", "8a", 0, 0.25, 0.375], ["O", "16e", 0.2403, 0, 0.25], ["O", "32g", 0.1598, 0.0877, 0.8387]], "relaxed_in": "r²SCAN", "starting_structure": "a guess, made by putting other elements into another crystal's structure, and relaxing or resizing it with learned potentials"}, "values": {"lines_allowed_by_symmetry": 33, "strongest_line_cm-1": 809, "strongest_line_percent_of_area": 50, "strongest_line_efficiency_1e-9_per_cm_per_sr": 650, "total_efficiency_1e-9_per_cm_per_sr": 1300, "lines": [{"frequency_cm-1": 70, "symmetry": "Eg", "area_percent_of_strongest": "<1", "kinetic_energy_and_motion": "Se 50%, O 46%; shifts SeO₄ groups"}, {"frequency_cm-1": 142, "symmetry": "A1g", "area_percent_of_strongest": "<1", "kinetic_energy_and_motion": "O 100%; turns SeO₄ groups"}, {"frequency_cm-1": 148, "symmetry": "B1g", "area_percent_of_strongest": "<1", "kinetic_energy_and_motion": "Se 49%, O 37%; shifts SeO₄ groups"}, {"frequency_cm-1": 153, "symmetry": "Eg", "area_percent_of_strongest": "<1", "kinetic_energy_and_motion": "Y 53%, Se 34%"}, {"frequency_cm-1": 156, "symmetry": "Eg", "area_percent_of_strongest": "<1", "kinetic_energy_and_motion": "Y 85%"}, {"frequency_cm-1": 167, "symmetry": "Eg", "area_percent_of_strongest": "<1", "kinetic_energy_and_motion": "Y 72%, O 23%"}, {"frequency_cm-1": 173, "symmetry": "Eg", "area_percent_of_strongest": 3, "kinetic_energy_and_motion": "Y 54%, O 24%, Se 22%"}, {"frequency_cm-1": 174, "symmetry": "B2g", "area_percent_of_strongest": "<1", "kinetic_energy_and_motion": "Y 98%"}, {"frequency_cm-1": 177, "symmetry": "Eg", "area_percent_of_strongest": "<1", "kinetic_energy_and_motion": "O 70%, Y 26%; turns SeO₄ groups"}, {"frequency_cm-1": 212, "symmetry": "B2g", "area_percent_of_strongest": "<1", "kinetic_energy_and_motion": "Se 63%, O 36%; shifts SeO₄ groups"}, {"frequency_cm-1": 258, "symmetry": "A1g", "area_percent_of_strongest": 8, "kinetic_energy_and_motion": "Y 92%"}, {"frequency_cm-1": 265, "symmetry": "Eg", "area_percent_of_strongest": 2, "kinetic_energy_and_motion": "Y 92%"}, {"frequency_cm-1": 271, "symmetry": "B1g", "area_percent_of_strongest": "<1", "kinetic_energy_and_motion": "Y 72%, O 20%"}, {"frequency_cm-1": 278, "symmetry": "B1g", "area_percent_of_strongest": 10, "kinetic_energy_and_motion": "O 98%; bends SeO₄ groups"}, {"frequency_cm-1": 294, "symmetry": "Eg", "area_percent_of_strongest": 4, "kinetic_energy_and_motion": "O 87%; turns SeO₄ groups"}, {"frequency_cm-1": 324, "symmetry": "A1g", "area_percent_of_strongest": "<1", "kinetic_energy_and_motion": "O 93%; stretches Y–O"}, {"frequency_cm-1": 328, "symmetry": "B1g", "area_percent_of_strongest": "<1", "kinetic_energy_and_motion": "O 86%; stretches Y–O"}, {"frequency_cm-1": 356, "symmetry": "Eg", "area_percent_of_strongest": "<1", "kinetic_energy_and_motion": "O 98%; stretches Y–O"}, {"frequency_cm-1": 369, "symmetry": "B2g", "area_percent_of_strongest": 6, "kinetic_energy_and_motion": "O 94%; stretches Y–O"}, {"frequency_cm-1": 395, "symmetry": "B2g", "area_percent_of_strongest": "<1", "kinetic_energy_and_motion": "O 100%; bends SeO₄ groups"}, {"frequency_cm-1": 401, "symmetry": "Eg", "area_percent_of_strongest": "<1", "kinetic_energy_and_motion": "O 76%, Se 24%; bends SeO₄ groups"}, {"frequency_cm-1": 449, "symmetry": "Eg", "area_percent_of_strongest": 24, "kinetic_energy_and_motion": "O 91%; bends SeO₄ groups"}, {"frequency_cm-1": 460, "symmetry": "B1g", "area_percent_of_strongest": "<1", "kinetic_energy_and_motion": "O 83%, Se 17%; bends SeO₄ groups"}, {"frequency_cm-1": 487, "symmetry": "B2g", "area_percent_of_strongest": "<1", "kinetic_energy_and_motion": "O 88%; bends SeO₄ groups"}, {"frequency_cm-1": 493, "symmetry": "A1g", "area_percent_of_strongest": 17, "kinetic_energy_and_motion": "O 99%; bends SeO₄ groups"}, {"frequency_cm-1": 517, "symmetry": "Eg", "area_percent_of_strongest": 3, "kinetic_energy_and_motion": "O 99%; stretches Y–O"}, {"frequency_cm-1": 522, "symmetry": "Eg", "area_percent_of_strongest": 3, "kinetic_energy_and_motion": "O 99%; stretches Y–O"}, {"frequency_cm-1": 605, "symmetry": "B2g", "area_percent_of_strongest": "<1", "kinetic_energy_and_motion": "O 99%; stretches Y–O"}, {"frequency_cm-1": 797, "symmetry": "Eg", "area_percent_of_strongest": "<1", "kinetic_energy_and_motion": "O 83%, Se 17%; stretches Se–O antisymmetrically"}, {"frequency_cm-1": 809, "symmetry": "A1g", "area_percent_of_strongest": 100, "kinetic_energy_and_motion": "O 100%; stretches Se–O symmetrically"}, {"frequency_cm-1": 818, "symmetry": "Eg", "area_percent_of_strongest": 12, "kinetic_energy_and_motion": "O 76%, Se 23%; stretches Se–O antisymmetrically"}, {"frequency_cm-1": 844, "symmetry": "B2g", "area_percent_of_strongest": 2, "kinetic_energy_and_motion": "O 81%, Se 19%; stretches Se–O antisymmetrically"}, {"frequency_cm-1": 923, "symmetry": "B1g", "area_percent_of_strongest": "<1", "kinetic_energy_and_motion": "O 75%, Se 24%; stretches Se–O antisymmetrically"}], "optical_modes_by_where_symmetry_allows_them": {"Raman": "5A1g + 6B1g + 7B2g + 15Eg", "infrared": "6A2u + 14Eu", "neither Raman nor infrared": "6A1u + 6A2g + 5B1u + 6B2u"}, "mean_electronic_permittivity": 3.74}, "ground_state": {"method": "r²SCAN", "program": "dft", "energy_above_hull_meV_per_atom": 0, "magnetic_order": "none"}, "notes_on_the_results": {"notes": ["In the vibration at 809 cm⁻¹, with the largest move of an atom taken as 0.1 Å, the first-order changes of length include +0.10 Å for Se–O (1.66 Å long) and −0.06 to 0.00 Å for Y–O (2.22 to 2.58 Å long, and changing most at 2.57).", "For the three strongest lines, the sites with at least 15% of the kinetic energy are: O2 (100%) in the A1g line at 809 cm⁻¹; O2 (90%) in the Eg line at 449 cm⁻¹; O2 (99%) in the A1g line at 493 cm⁻¹. An element's sites are numbered in the structure's order.", "A separate calculation of its harmonic spectrum, by frozen waves, found no imaginary mode at its own wavevectors."]}, "run_times": {"this_property": ["r²SCAN DFPT Γ-point phonons, permittivity and Born charges with their ground state (36 atoms, 25 k-points, further k-points of its own for the field's response): 72 s on 16 vCPUs (AMD EPYC).", "r²SCAN DFPT Raman tensors and χ⁽²⁾ with their ground state (36 atoms, 9 k-points, 4×4×4 k-mesh for the density and further k-points of its own for the field's response): 4.2 min on 16 vCPUs (Intel Xeon).", "Together these used 87 vCPU-minutes."]}}